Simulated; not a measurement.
{"property": "wetting of a surface by a metal: the energies of its first pseudomorphic layers", "metal": "Ru", "substrate": "Au(111)", "series": ["Whole layers on Au(111), by the metal", "Whole layers of Ru, by the substrate"], "slab": "The slab was cut from the bulk crystal, and its lowest 2 atoms are held. Its cell has 8 atoms.", "method": "Plane-wave PAW DFT, with a dipole correction, a 17×17 k-mesh and 0.15 eV of Gaussian smearing, from which the energies are extrapolated to none. r²SCAN+rVV10 (cutoff 450 eV) chose the structures. PBEsol (420 eV), rev-vdW-DF2 (420 eV) and RPBE (420 eV) relaxed those again wherever they give a value, with no wider search. Each of these has its own lattice constant. In the DFT code each final energy had a search for lower electronic states with collinear spins, which doesn't try every magnetic order. There is no spin–orbit, zero-point or thermal term, and no vibrations were calculated. The free atom is in each method's lowest state, which needn't be the real atom's.", "search": "Each layer has one atom in the face's smallest cell. It was relaxed from each deep hollow of the best stack so far. Each method then relaxed the best again from a shifted start with no symmetry, while the other places may be saddles. The buried layer began as the first, with its atom and the substrate's top one swapped. The face's smallest cell allows nothing with a longer period, such as a slightly denser or looser layer, a dislocation, a ripple, or an alloy or antiferromagnetic order within a layer, any of which could lie lower. The clean face is unreconstructed too, which favours wetting where the real one reconstructs.", "definitions": "A layer's energy is the best stack's with it less the best without it, for each atom, over the unstrained bulk metal. If the first is negative, a whole layer is lower than large islands on this bare surface, so the metal wets it in equilibrium. If it's positive, this pseudomorphic layer alone doesn't wet.", "known_errors": "This method missed our own mark against measurements. In r²SCAN+rVV10 the first layer's sign gave the observed growth in 29 of 35 pairs, and wrongly said 'wets' in 1 and 'does not wet' in 5, while guessing that metals alone are wetted gets 29. Most of the latter misses are cobalt's. Real growth needn't be in equilibrium, and no nitride or carbide was among those pairs. On twelve of their own faces, metals' layers, which should be zero, were within 0.04 eV of it (about 1% of their cohesive energies). The smallest cell can hold a layer that isn't stable. Growing a stack layer by layer can miss a lower one. ", "layers'_energies_over_the_bulk_metal_eV": {"layer 1": {"r²SCAN+rVV10": 1.69, "PBEsol": 1.85, "rev-vdW-DF2": 1.82, "RPBE": 1.77}, "layer 2": {"r²SCAN+rVV10": -0.07, "PBEsol": -0.27, "rev-vdW-DF2": -0.22, "RPBE": -0.15}, "layer 3": {"r²SCAN+rVV10": 0.23, "PBEsol": 0.22, "rev-vdW-DF2": 0.24, "RPBE": 0.26}}, "agreement_on_the_sign": {"layer 1": "all 4 methods agree", "layer 2": "all 4 methods agree", "layer 3": "all 4 methods agree"}, "first_layer's_change_of_the_surface_energy_J_per_m2": {"r²SCAN+rVV10": 3.71, "PBEsol": 4.12, "rev-vdW-DF2": 3.94, "RPBE": 3.71}, "first_layer's_binding_against_free_atoms_eV": {"r²SCAN+rVV10": 4.98, "PBEsol": 5.91, "rev-vdW-DF2": 5.34, "RPBE": 4.21}, "first_layer_buried_under_the_substrate's_top_layer_over_lying_on_it_eV": {"r²SCAN+rVV10": -0.61, "PBEsol": -0.65, "rev-vdW-DF2": -0.63, "RPBE": -0.63}, "free_atom's_unpaired_electrons": {"r²SCAN+rVV10": 4.0, "PBEsol": 4.0, "rev-vdW-DF2": 4.0, "RPBE": 4.0}, "bulk_metal_cohesive_energy_eV": {"r²SCAN+rVV10": 6.67, "PBEsol": 7.77, "rev-vdW-DF2": 7.16, "RPBE": 5.98}, "in_r²SCAN+rVV10": {"surface_cell_ang": [[2.9, 0.0], [1.45, 2.511]], "bulk_metal": "hcp, with a = 2.697 Å and c = 4.253 Å", "principal_strains_of_the_layers_percent": {"against its own hcp (0001)": [7.5, 7.5]}, "clean_slab": {"work_function_eV": 5.26}, "with 1 layer": {"neighbours_beneath_from_the_first_layer_up": ["3 Au at 2.78 Å, and straight above Au at a depth of 6.97 Å"], "top_layer's_other_places_over_this_one_eV": {"3 Au at 2.80 Å, and straight above Au at a depth of 4.63 Å": 0.03}, "bader_charges_from_the_first_layer_up_e": [0.12], "Hirshfeld_moments_from_the_first_layer_up_muB": [1.92], "top_layer's_d_band_centre_within_-10_to_8_eV_of_the_Fermi_level_eV": -1.08, "work_function_eV": 4.98, "atoms_ang": ["Au 1.450 0.837 2.000", "Au 2.900 1.674 4.368", "Au 0.000 0.000 6.728", "Au 1.450 0.837 9.102", "Au 2.900 1.674 11.473", "Au 0.000 0.000 13.849", "Au 1.450 0.836 16.222", "Au 2.900 1.673 18.590", "Ru 4.349 2.510 20.815"]}, "with 2 layers": {"neighbours_beneath_from_the_first_layer_up": ["3 Au at 2.82 Å, and straight above Au at a depth of 7.03 Å", "3 Ru at 2.52 Å, and straight above Au at a depth of 4.16 Å"], "top_layer's_other_places_over_this_one_eV": {"3 Ru at 2.53 Å, and straight above Au at a depth of 6.59 Å": 0.04}, "bader_charges_from_the_first_layer_up_e": [0.18, -0.04], "Hirshfeld_moments_from_the_first_layer_up_muB": [0.0, 0.0], "top_layer's_d_band_centre_within_-10_to_8_eV_of_the_Fermi_level_eV": -1.57, "work_function_eV": 4.67, "atoms_ang": ["Au 1.450 0.837 2.000", "Au 2.900 1.674 4.368", "Au 0.000 0.001 6.730", "Au 1.450 0.839 9.102", "Au 2.900 1.678 11.476", "Au 0.000 0.005 13.851", "Au 1.450 0.842 16.225", "Au 2.899 1.680 18.602", "Ru 4.349 2.517 20.877", "Ru 7.249 4.191 22.765"]}, "with 3 layers": {"neighbours_beneath_from_the_first_layer_up": ["3 Au at 2.81 Å, and straight above Au at a depth of 7.00 Å", "3 Ru at 2.58 Å, and straight above Au at a depth of 4.22 Å", "3 Ru at 2.56 Å, and straight above Ru at a depth of 3.91 Å"], "top_layer's_other_places_over_this_one_eV": {"3 Ru at 2.60 Å, and straight above Au at a depth of 8.63 Å": 0.43}, "bader_charges_from_the_first_layer_up_e": [0.1, 0.13, -0.09], "Hirshfeld_moments_from_the_first_layer_up_muB": [0.0, 0.0, 0.0], "top_layer's_d_band_centre_within_-10_to_8_eV_of_the_Fermi_level_eV": -1.42, "work_function_eV": 4.81, "atoms_ang": ["Au 1.450 0.837 2.000", "Au 2.900 1.674 4.368", "Au -0.009 -0.001 6.729", "Au 1.431 0.834 9.103", "Au 2.871 1.670 11.477", "Au -0.039 -0.005 13.851", "Au 1.401 0.833 16.224", "Au 2.845 1.671 18.596", "Ru 4.292 2.508 20.854", "Ru 7.192 4.183 22.819", "Ru 8.641 5.020 24.760"]}, "with the buried layer": {"top_atoms_ang": ["Au 0.000 0.003 13.846", "Au 1.450 0.840 16.208", "Ru 2.900 1.677 18.441", "Au 4.349 2.514 20.693"]}}, "run_times": ["r²SCAN+rVV10 relaxation of a bulk metal in the DFT code, 2 runs (1 to 2 atoms): 8 to 12 s each on 8 vCPUs (AMD EPYC).", "r²SCAN+rVV10 relaxation of a clean slab (8 atoms): 70 s on 16 vCPUs (AMD EPYC).", "r²SCAN+rVV10 relaxation of whole layers, with the search for lower states, in the DFT code, 8 runs (9 to 11 atoms): 289 to 595 s each on 8 vCPUs (AMD EPYC).", "r²SCAN+rVV10 relaxation of whole layers from a shifted start, with no symmetry, in the DFT code, 4 runs (9 to 11 atoms): 93 to 204 s each on 8 vCPUs (AMD EPYC).", "PBEsol relaxation of a bulk metal in the DFT code, 2 runs (1 to 2 atoms): 7 to 8 s each on 8 vCPUs (AMD EPYC).", "PBEsol relaxation of a clean slab (8 atoms): 6 s on 16 vCPUs (AMD EPYC).", "PBEsol relaxation of whole layers, with the search for lower states, in the DFT code, 4 runs (9 to 11 atoms): 119 to 174 s each on 8 vCPUs (AMD EPYC).", "PBEsol relaxation of whole layers from a shifted start, with no symmetry, in the DFT code, 4 runs (9 to 11 atoms): 48 to 121 s each on 8 vCPUs (AMD EPYC).", "rev-vdW-DF2 relaxation of a bulk metal in the DFT code, 2 runs (1 to 2 atoms): 7 to 9 s each on 8 vCPUs (AMD EPYC).", "rev-vdW-DF2 relaxation of a clean slab (8 atoms): 6 s on 16 vCPUs (AMD EPYC).", "rev-vdW-DF2 relaxation of whole layers, with the search for lower states, in the DFT code, 4 runs (9 to 11 atoms): 95 to 130 s each on 8 vCPUs (AMD EPYC).", "rev-vdW-DF2 relaxation of whole layers from a shifted start, with no symmetry, in the DFT code, 4 runs (9 to 11 atoms): 58 to 87 s each on 8 vCPUs (AMD EPYC).", "RPBE relaxation of a bulk metal in the DFT code, 2 runs (1 to 2 atoms): 7 to 8 s each on 8 vCPUs (AMD EPYC).", "RPBE relaxation of a clean slab (8 atoms): 7 s on 16 vCPUs (AMD EPYC).", "RPBE relaxation of whole layers, with the search for lower states, in the DFT code, 4 runs (9 to 11 atoms): 52 to 178 s each on 8 vCPUs (AMD EPYC).", "RPBE relaxation of whole layers from a shifted start, with no symmetry, in the DFT code, 4 runs (9 to 11 atoms): 44 to 88 s each on 8 vCPUs (AMD EPYC).", "r²SCAN+rVV10 single point of a clean slab, with the search for lower states, in the DFT code (8 atoms): 63 s on 16 vCPUs (AMD EPYC).", "r²SCAN+rVV10 states of a free atom in the DFT code (1 atoms): 40 s on 8 vCPUs (AMD EPYC).", "PBEsol single point of a clean slab, with the search for lower states, in the DFT code (8 atoms): 35 s on 16 vCPUs (AMD EPYC).", "PBEsol states of a free atom in the DFT code (1 atoms): 14 s on 8 vCPUs (AMD EPYC).", "rev-vdW-DF2 single point of a clean slab, with the search for lower states, in the DFT code (8 atoms): 36 s on 16 vCPUs (AMD EPYC).", "rev-vdW-DF2 states of a free atom in the DFT code (1 atoms): 24 s on 8 vCPUs (AMD EPYC).", "RPBE single point of a clean slab, with the search for lower states, in the DFT code (8 atoms): 32 s on 16 vCPUs (AMD EPYC).", "RPBE states of a free atom in the DFT code (1 atoms): 16 s on 8 vCPUs (AMD EPYC)."]}